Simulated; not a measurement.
{"material": "P6/mmm SrPd₅(11-21) on 4H SiC(10-10)", "family": "metals on semiconductors and insulators", "design": {"substrate": "SiC 4H", "film": "SrPd5", "fit": 1}, "method": "One abrupt interface between two stoichiometric slabs in vacuum, at 0 K, with the film strained to the substrate. Indices are on the axes of each space group's standard setting. Each crystal was relaxed beforehand in r²SCAN+rVV10 in VASP. The learned potential PET-MAD ranked its faces and endings, and with D3 chose the arrangement, and but for magnetic metals and some other magnets set the film's thinning and inner displacements and each slab's far face, which DFT holds as they are. r²SCAN+rVV10 in our DFT code (PAW, 480 eV, dipole correction) relaxed up to 6 Å on each side of the interface, and the same atoms of each slab alone, for up to three pairs of endings. The values are those of the pair with the highest work of separation less the cost of its two cuts, which is the potential's less what the bare slabs gain in DFT. Band edges are those of the unstrained bulk crystals in HSE06, plus any spin–orbit shift from r²SCAN in VASP, lined up by the atoms' potentials in each slab's middle, and followed to the interface along any field there.", "check_against_measurements": {"summary": "The barriers were compared with published measurements on 249 pairs, whatever face was measured and with a pair's two barriers related by its measured gap, and were 0.45 eV off for electrons and 0.53 for holes (root mean square), with the largest misses on wide gaps. Their differences between two substrates under one metal beat predicting none, though for electrons only narrowly without the gaps of over 5 eV, but those between two metals on one substrate didn't: they were 0.44 eV off against 0.38, though 70% of those measured at 0.2 eV or more had the right sign. The works were compared with those of 62 pairs, mostly from liquid drops on ceramics or glass and then raised by 28% (the median by which the solid metals' calculated surface energies exceed their liquids' measured surface tensions), and were 0.76 J/m² too high on average, most of all on nitrides, SiC and diamond, and their differences were worse than predicting none (1.04 against 0.54 J/m²). The dipole is unchecked. Where two metals' barriers were calculated to differ by 0.65 eV or more, the measured difference was typically a third of that, so a ranking of metals is the calculation's, and may not hold in real contacts. The 25 electron barriers that were calculated at 0.6 eV or less, with 1.5 eV or more for holes, were 0.5 eV too low on average. About a fifth of the library was added after this comparison: most of its magnets, ordered alloys and semimetals, every crystal of over 24 atoms, and those with Pr, Nd or a noble gas. Eleven electron barriers with those metals, seven of them Cr's, were then 0.77 eV off, or 0.43 without Cr on BN, which was 2.2 eV too low. Three more were stopped unfinished.", "properties": {"electron barrier": {"bar": "missed, with an error in a change of substrate of 0.63 eV, against a bar of 0.40 and 1.31 for predicting no change", "least_change_taken_as_resolved": "0.65 eV"}, "hole barrier": {"bar": "missed, with an error in a change of substrate of 0.80 eV, against a bar of 0.40 and 1.71 for predicting no change", "least_change_taken_as_resolved": "0.8 eV"}}, "failed": {"a barrier's change between two metals on one substrate": "an error of 0.44 eV, against a bar of 0.40 and 0.38 for predicting no change", "work of separation": "an error in a change of 1.04 J/m², against a bar of 0.45 and 0.54 for predicting no change"}}, "known_limit": "Against measurements of liquid metals on crystals with a gap, this method's works of separation did worse than predicting no change. They are those of ideal, clean faces, and can be many times the measured ones, above all on diamond, SiC and nitrides.", "warnings": ["Nothing tests how far the two crystals would react in time, or whether this interface could be grown. Other faces, endings or oxygen contents can give very different values."], "caution": "Some of these results are doubtful; see the notes after them.", "substrate": {"formula": "SiC", "space_group": "P6_3mc (4H)", "lattice_lengths_A": [3.074, 3.074, 10.063], "face": "(10-10)", "cells_in_the_ending": 1, "outer_planes_before_relaxing": "SiC, Si₂C₂ at 0.9 Å, SiC at 1.8 Å, SiC at 2.7 Å", "on_the_relaxed_bare_face": "each element's outermost atom lies at a depth of 0.0 Å for C and 0.1 Å for Si", "hse06_gap_eV": 3.14, "r2scan_rvv10_gap_without_spin_orbit_coupling_eV": 2.57, "spin_orbit_coupling_included": false, "bare_ionisation_energy_eV": 6.39, "bare_electron_affinity_eV": 3.25}, "film": {"formula": "SrPd5", "space_group": "P6/mmm", "lattice_lengths_A": [5.387, 5.387, 4.39], "face": "(11-21)", "cells_in_the_ending": 1, "outer_planes_before_relaxing": "Pd, SrPd₄ at 1.1 Å, Pd at 2.3 Å", "on_the_relaxed_bare_face": "each element's outermost atom lies at a depth of 0.0 Å for Sr and 0.2 Å for Pd", "note": "The lattice lengths are the unstrained crystal's, and the bare levels the strained film's.", "bare_work_function_eV": 3.64}, "fit": "2 cells of SrPd₅(11-21) on 3 of SiC(10-10), with [1-100] along [1-210], in 92.8 Å² and 240 atoms; the film is strained by −1.2% and −2.3% in the plane and +2.0% along its normal", "values": {"electron_barrier_eV": 1.86, "hole_barrier_eV": 1.29, "work_of_separation_J_per_m2": 3.01, "shortest_distance_across_A": 2.11, "interface_dipole_eV": -1.46}, "standard_errors": {"work_of_separation_J_per_m2": 0.02, "electron_barrier_eV": 0.02, "hole_barrier_eV": 0.02, "interface_dipole_eV": 0.22, "shortest_distance_across_A": 0.01}, "definitions": {"electron_barrier_eV": "The substrate's conduction edge less the Fermi level.", "hole_barrier_eV": "The Fermi level less the substrate's valence edge.", "work_of_separation_J_per_m2": "The energy to part the interface into two relaxed slabs, with the film still strained.", "shortest_distance_across_A": "The shortest distance between an atom of the substrate and one of the film.", "interface_dipole_eV": "How far joining raises the film's levels against the substrate's, from where a common vacuum level puts them.", "standard_errors": "Rough allowances for tied endings, a field in a slab, charge in r²SCAN's bands or a semimetal's gap on the k-mesh. They aren't statistical, and leave out the method's own error."}, "search": ["the learned potential PET-MAD, with D3's dispersion, relaxed 32 placings of 2 pairs of endings, and has a work of separation of 3.23 J/m² for this one", "SiC ends, before relaxing and in one cell of its face, in SiC, Si₂C₂ at 0.9 Å, SiC at 1.8 Å, SiC at 2.7 Å", "SrPd₅ ends, before relaxing and in one cell of its face, in Pd, SrPd₄ at 1.1 Å, Pd at 2.3 Å"], "other_endings": ["in the same DFT with SrPd₅ ending in SrPd₄, Pd at 1.1 Å, SrPd₄ at 2.3 Å, which ranks 0.05 J/m² behind: electron barrier 1.89 eV, hole barrier 1.25 eV, dipole −1.03 eV and work of separation 2.96 J/m², with a bare work function of 4.11 eV for SrPd₅ and Pd–C nearest across (its joined cell's furthest atom, of Pd, moved 0.96 Å; less sure, for states deep in a bare slab's gap)", "another pair of endings ties with the first, in this ranking or in the potential's alone, so its values could have come first"], "bonding": "shortest distance across 2.11 Å (Pd–C, the film's atom first); contacts within 1.17 times their covalent radii and 0.7 Å of both atoms' shortest: Pd–C 6.5 per nm² at 2.11–2.47 Å, Pd–Si 12.9 per nm² at 2.29–2.68 Å, Sr–C 4.3 per nm² at 2.71–3.06 Å, Sr–Si 2.2 per nm² at 3.21 Å", "structure": {"cell_A": [[9.222, 0.0, 0.0], [0.0, 10.063, 0.0], [0.0, 0.0, 44.8]], "symbols": "Si C Si Si C C Si C Si C Si Si C C Si C Si C Si Si C C Si C Si C Si Si C C Si C Si C Si Si C C Si C Si C Si Si C C Si C Si C Si Si C C Si C Si C Si Si C C Si C Si C Si Si C C Si C Si C Si Si C C Si C Si C Si Si C C Si C Si C Si Si C C Si C Si C Si Si C C Si C Si C Si Si C C Si C Si C Si Si C C Si C Si C Si Si C C Si C Si C Si Si C C Si C Si C Si Si C C Si C Si C Si Si C C Si C Si C Si Si C C Si C Si C Si Si C C Si C Sr Pd Pd Pd Pd Pd Sr Pd Pd Pd Pd Pd Sr Pd Pd Pd Pd Pd Sr Pd Pd Pd Pd Pd Sr Pd Pd Pd Pd Pd Sr Pd Pd Pd Pd Pd Sr Pd Pd Pd Pd Pd Sr Pd Pd Pd Pd Pd Sr Pd Pd Pd Pd Pd Sr Pd Pd Pd Pd Pd Sr Pd Pd Pd Pd Pd Sr Pd Pd Pd Pd Pd", "substrate_atoms": 168, "positions_from_the_learned_potential_A": [[1.54, 2.4, 6.96], [1.54, 0.69, 6.9], [3.07, 9.98, 7.5], [3.07, 5.07, 7.81], [3.07, 8.19, 7.74], [3.07, 3.26, 7.51], [1.54, 7.62, 8.48], [1.54, 5.69, 8.55], [0.0, 2.47, 9.46], [9.22, 0.63, 9.42], [1.54, 0.0, 10.29], [1.54, 5.05, 10.35], [1.54, 8.18, 10.33], [1.54, 3.17, 10.28], [3.07, 7.58, 11.19], [3.07, 5.66, 11.2], [1.54, 2.52, 12.09], [1.54, 0.62, 12.09], [3.07, 0.0, 12.97], [3.07, 5.03, 12.97], [3.07, 8.18, 12.97], [3.07, 3.15, 12.97], [1.54, 7.55, 13.86], [1.54, 5.66, 13.86], [0.0, 2.52, 14.75], [0.0, 0.62, 14.75], [1.54, 0.0, 15.64], [1.54, 5.03, 15.64], [1.54, 8.18, 15.64], [1.54, 3.15, 15.64], [3.07, 7.55, 16.52], [3.07, 5.66, 16.52], [1.54, 2.52, 17.41], [1.54, 0.62, 17.41], [3.07, 0.0, 18.3], [3.07, 5.03, 18.3], [3.07, 8.18, 18.3], [3.07, 3.15, 18.3], [1.54, 7.55, 19.19], [1.54, 5.66, 19.19], [9.22, 2.53, 20.08], [9.22, 0.63, 20.07], [1.53, 0.01, 20.93], [1.54, 5.04, 20.97], [1.54, 8.18, 20.96], [1.54, 3.16, 20.95], [3.08, 7.56, 21.86], [3.08, 5.66, 21.89], [1.5, 2.54, 22.74], [1.53, 0.65, 22.67], [0.01, 0.09, 23.63], [0.01, 5.0, 23.65], [9.21, 8.26, 23.55], [0.01, 3.12, 23.68], [1.49, 7.56, 24.36], [1.52, 5.7, 24.44], [4.61, 2.4, 6.96], [4.61, 0.69, 6.9], [6.15, 9.98, 7.5], [6.15, 5.07, 7.81], [6.15, 8.19, 7.74], [6.15, 3.26, 7.51], [4.61, 7.62, 8.48], [4.61, 5.69, 8.55], [3.07, 2.47, 9.46], [3.07, 0.63, 9.42], [4.61, 0.0, 10.29], [4.61, 5.05, 10.35], [4.61, 8.18, 10.33], [4.61, 3.17, 10.28], [6.15, 7.58, 11.19], [6.15, 5.66, 11.2], [4.61, 2.52, 12.09], [4.61, 0.62, 12.09], [6.15, 0.0, 12.97], [6.15, 5.03, 12.97], [6.15, 8.18, 12.97], [6.15, 3.15, 12.97], [4.61, 7.55, 13.86], [4.61, 5.66, 13.86], [3.07, 2.52, 14.75], [3.07, 0.62, 14.75], [4.61, 0.0, 15.64], [4.61, 5.03, 15.64], [4.61, 8.18, 15.64], [4.61, 3.15, 15.64], [6.15, 7.55, 16.52], [6.15, 5.66, 16.52], [4.61, 2.52, 17.41], [4.61, 0.62, 17.41], [6.15, 0.0, 18.3], [6.15, 5.03, 18.3], [6.15, 8.18, 18.3], [6.15, 3.15, 18.3], [4.61, 7.55, 19.19], [4.61, 5.66, 19.19], [3.08, 2.53, 20.08], [3.07, 0.63, 20.06], [4.61, 0.01, 20.93], [4.61, 5.04, 20.97], [4.6, 8.18, 20.96], [4.62, 3.16, 20.95], [6.16, 7.54, 21.81], [6.15, 5.65, 21.84], [4.65, 2.54, 22.74], [4.62, 0.65, 22.68], [3.08, 0.17, 23.56], [3.07, 5.0, 23.73], [3.08, 8.32, 23.71], [3.08, 3.15, 23.54], [4.66, 7.56, 24.36], [4.63, 5.71, 24.44], [7.68, 2.4, 6.96], [7.68, 0.69, 6.9], [9.22, 9.98, 7.5], [9.22, 5.07, 7.81], [9.22, 8.19, 7.74], [9.22, 3.26, 7.51], [7.68, 7.62, 8.48], [7.68, 5.69, 8.55], [6.15, 2.47, 9.46], [6.15, 0.63, 9.42], [7.68, 0.0, 10.29], [7.68, 5.05, 10.35], [7.68, 8.18, 10.33], [7.68, 3.17, 10.28], [9.22, 7.58, 11.19], [9.22, 5.66, 11.2], [7.68, 2.52, 12.09], [7.68, 0.62, 12.09], [9.22, 0.0, 12.97], [9.22, 5.03, 12.97], [9.22, 8.18, 12.97], [9.22, 3.15, 12.97], [7.68, 7.55, 13.86], [7.68, 5.66, 13.86], [6.15, 2.52, 14.75], [6.15, 0.62, 14.75], [7.68, 0.0, 15.64], [7.68, 5.03, 15.64], [7.68, 8.18, 15.64], [7.68, 3.15, 15.64], [9.22, 7.55, 16.52], [9.22, 5.66, 16.52], [7.68, 2.52, 17.41], [7.68, 0.62, 17.41], [9.22, 0.0, 18.3], [9.22, 5.03, 18.3], [9.22, 8.18, 18.3], [9.22, 3.15, 18.3], [7.68, 7.55, 19.19], [7.68, 5.66, 19.19], [6.15, 2.53, 20.08], [6.15, 0.63, 20.07], [7.68, 0.01, 20.96], [7.69, 5.03, 20.97], [7.69, 8.19, 20.94], [7.68, 3.14, 20.98], [9.22, 7.54, 21.81], [0.0, 5.65, 21.84], [7.69, 2.53, 22.81], [7.69, 0.65, 22.75], [6.14, 0.09, 23.63], [6.14, 5.0, 23.65], [6.16, 8.26, 23.55], [6.14, 3.12, 23.68], [7.69, 7.56, 24.39], [7.69, 5.73, 24.38], [3.08, 7.06, 37.87], [4.5, 2.29, 37.84], [1.67, 2.29, 37.84], [0.71, 9.79, 37.9], [5.46, 9.79, 37.9], [3.08, 0.29, 36.81], [3.08, 3.5, 35.48], [4.63, 8.55, 35.64], [1.53, 8.55, 35.64], [5.36, 1.02, 35.58], [0.8, 1.02, 35.58], [3.08, 6.76, 34.44], [3.08, 9.96, 33.27], [0.0, 9.96, 33.27], [6.16, 9.96, 33.27], [0.78, 2.42, 33.27], [5.39, 2.42, 33.27], [3.08, 3.1, 32.1], [3.08, 6.31, 30.93], [4.62, 1.28, 30.93], [1.54, 1.28, 30.93], [0.78, 8.82, 30.93], [5.39, 8.82, 30.93], [3.08, 9.53, 29.76], [3.08, 2.69, 28.73], [4.65, 7.64, 28.71], [1.52, 7.63, 28.71], [5.39, 0.12, 28.45], [0.78, 0.12, 28.45], [3.08, 5.61, 27.83], [3.08, 9.24, 26.66], [9.2, 8.99, 26.0], [6.18, 8.99, 26.01], [0.43, 1.58, 25.44], [5.73, 1.58, 25.45], [3.08, 1.93, 25.25], [7.69, 2.03, 37.87], [9.11, 7.32, 37.84], [6.28, 7.32, 37.84], [5.32, 4.76, 37.9], [0.84, 4.76, 37.9], [7.69, 5.33, 36.81], [7.69, 8.53, 35.48], [0.02, 3.52, 35.64], [6.14, 3.52, 35.64], [0.75, 6.05, 35.58], [5.41, 6.05, 35.58], [7.69, 1.73, 34.44], [7.69, 4.93, 33.27], [4.62, 4.93, 33.27], [1.54, 4.93, 33.27], [5.39, 7.45, 33.27], [0.78, 7.45, 33.27], [7.69, 8.14, 32.1], [7.69, 1.28, 30.93], [0.0, 6.31, 30.93], [6.16, 6.31, 30.93], [5.39, 3.79, 30.93], [0.78, 3.79, 30.93], [7.69, 4.34, 29.82], [7.69, 8.09, 28.88], [0.07, 2.61, 28.43], [6.09, 2.61, 28.43], [0.56, 5.17, 28.56], [5.61, 5.18, 28.55], [7.69, 0.8, 27.21], [7.69, 3.69, 26.15], [4.58, 3.91, 26.3], [1.59, 3.91, 26.3], [5.01, 6.54, 26.38], [1.15, 6.54, 26.39], [7.69, 6.5, 26.51]], "relaxed_positions_A": [[1.54, 2.4, 6.96], [1.54, 0.69, 6.9], [3.07, 9.98, 7.5], [3.07, 5.07, 7.81], [3.07, 8.19, 7.74], [3.07, 3.26, 7.51], [1.54, 7.62, 8.48], [1.54, 5.69, 8.55], [0.0, 2.47, 9.46], [9.22, 0.63, 9.42], [1.54, 0.0, 10.29], [1.54, 5.05, 10.35], [1.54, 8.18, 10.33], [1.54, 3.17, 10.28], [3.07, 7.58, 11.19], [3.07, 5.66, 11.2], [1.54, 2.52, 12.09], [1.54, 0.62, 12.09], [3.07, 0.0, 12.97], [3.07, 5.03, 12.97], [3.07, 8.18, 12.97], [3.07, 3.15, 12.97], [1.54, 7.55, 13.86], [1.54, 5.66, 13.86], [0.0, 2.52, 14.75], [0.0, 0.62, 14.75], [1.54, 0.0, 15.64], [1.54, 5.03, 15.64], [1.54, 8.18, 15.64], [1.54, 3.15, 15.64], [3.07, 7.55, 16.52], [3.07, 5.66, 16.52], [1.54, 2.52, 17.41], [1.54, 0.62, 17.41], [3.07, 0.0, 18.3], [3.07, 5.03, 18.3], [3.07, 8.18, 18.3], [3.07, 3.15, 18.3], [1.54, 7.55, 19.19], [1.54, 5.66, 19.19], [9.22, 2.53, 20.09], [9.22, 0.63, 20.07], [1.53, 0.01, 20.94], [1.54, 5.04, 20.97], [1.54, 8.19, 20.97], [1.53, 3.16, 20.96], [3.07, 7.56, 21.87], [3.07, 5.66, 21.89], [1.5, 2.54, 22.76], [1.52, 0.66, 22.68], [0.01, 0.09, 23.64], [0.02, 5.0, 23.67], [9.21, 8.26, 23.57], [0.01, 3.12, 23.69], [1.5, 7.55, 24.37], [1.53, 5.71, 24.43], [4.61, 2.4, 6.96], [4.61, 0.69, 6.9], [6.15, 9.98, 7.5], [6.15, 5.07, 7.81], [6.15, 8.19, 7.74], [6.15, 3.26, 7.51], [4.61, 7.62, 8.48], [4.61, 5.69, 8.55], [3.07, 2.47, 9.46], [3.07, 0.63, 9.42], [4.61, 0.0, 10.29], [4.61, 5.05, 10.35], [4.61, 8.18, 10.33], [4.61, 3.17, 10.28], [6.15, 7.58, 11.19], [6.15, 5.66, 11.2], [4.61, 2.52, 12.09], [4.61, 0.62, 12.09], [6.15, 0.0, 12.97], [6.15, 5.03, 12.97], [6.15, 8.18, 12.97], [6.15, 3.15, 12.97], [4.61, 7.55, 13.86], [4.61, 5.66, 13.86], [3.07, 2.52, 14.75], [3.07, 0.62, 14.75], [4.61, 0.0, 15.64], [4.61, 5.03, 15.64], [4.61, 8.18, 15.64], [4.61, 3.15, 15.64], [6.15, 7.55, 16.52], [6.15, 5.66, 16.52], [4.61, 2.52, 17.41], [4.61, 0.62, 17.41], [6.15, 0.0, 18.3], [6.15, 5.03, 18.3], [6.15, 8.18, 18.3], [6.15, 3.15, 18.3], [4.61, 7.55, 19.19], [4.61, 5.66, 19.19], [3.07, 2.53, 20.08], [3.07, 0.63, 20.06], [4.62, 0.01, 20.94], [4.61, 5.04, 20.97], [4.61, 8.19, 20.97], [4.61, 3.16, 20.96], [6.16, 7.54, 21.81], [6.15, 5.66, 21.85], [4.65, 2.54, 22.76], [4.63, 0.66, 22.68], [3.07, 0.18, 23.57], [3.07, 5.01, 23.72], [3.07, 8.33, 23.72], [3.07, 3.14, 23.56], [4.65, 7.54, 24.37], [4.62, 5.71, 24.43], [7.68, 2.4, 6.96], [7.68, 0.69, 6.9], [9.22, 9.98, 7.5], [9.22, 5.07, 7.81], [9.22, 8.19, 7.74], [9.22, 3.26, 7.51], [7.68, 7.62, 8.48], [7.68, 5.69, 8.55], [6.15, 2.47, 9.46], [6.15, 0.63, 9.42], [7.68, 0.0, 10.29], [7.68, 5.05, 10.35], [7.68, 8.18, 10.33], [7.68, 3.17, 10.28], [9.22, 7.58, 11.19], [9.22, 5.66, 11.2], [7.68, 2.52, 12.09], [7.68, 0.62, 12.09], [9.22, 0.0, 12.97], [9.22, 5.03, 12.97], [9.22, 8.18, 12.97], [9.22, 3.15, 12.97], [7.68, 7.55, 13.86], [7.68, 5.66, 13.86], [6.15, 2.52, 14.75], [6.15, 0.62, 14.75], [7.68, 0.0, 15.64], [7.68, 5.03, 15.64], [7.68, 8.18, 15.64], [7.68, 3.15, 15.64], [9.22, 7.55, 16.52], [9.22, 5.66, 16.52], [7.68, 2.52, 17.41], [7.68, 0.62, 17.41], [9.22, 0.0, 18.3], [9.22, 5.03, 18.3], [9.22, 8.18, 18.3], [9.22, 3.15, 18.3], [7.68, 7.55, 19.19], [7.68, 5.66, 19.19], [6.15, 2.53, 20.09], [6.15, 0.63, 20.07], [7.69, 0.02, 20.97], [7.68, 5.03, 20.97], [7.69, 8.19, 20.95], [7.69, 3.15, 20.99], [9.21, 7.54, 21.81], [-0.0, 5.66, 21.85], [7.69, 2.53, 22.82], [7.69, 0.65, 22.75], [6.14, 0.09, 23.64], [6.13, 5.0, 23.67], [6.16, 8.26, 23.57], [6.14, 3.12, 23.69], [7.69, 7.56, 24.41], [7.69, 5.74, 24.4], [3.08, 7.03, 37.89], [4.5, 2.25, 37.86], [1.66, 2.25, 37.86], [0.7, 9.75, 37.92], [5.45, 9.75, 37.93], [3.08, 0.26, 36.83], [3.08, 3.47, 35.5], [4.63, 8.51, 35.66], [1.53, 8.51, 35.66], [5.36, 0.99, 35.6], [0.8, 0.99, 35.6], [3.08, 6.73, 34.46], [3.08, 9.93, 33.29], [0.0, 9.93, 33.29], [6.15, 9.93, 33.29], [0.77, 2.38, 33.29], [5.38, 2.38, 33.29], [3.08, 3.07, 32.12], [3.08, 6.27, 30.95], [4.61, 1.24, 30.95], [1.54, 1.24, 30.95], [0.77, 8.79, 30.95], [5.38, 8.79, 30.95], [3.08, 9.5, 29.78], [3.08, 2.65, 28.76], [4.61, 7.57, 28.75], [1.55, 7.57, 28.75], [5.37, 0.08, 28.45], [0.79, 0.08, 28.45], [3.08, 5.53, 27.86], [3.08, 9.19, 26.66], [9.14, 8.95, 26.01], [6.23, 8.95, 26.01], [0.42, 1.51, 25.52], [5.73, 1.51, 25.52], [3.08, 1.91, 25.28], [7.69, 2.0, 37.89], [9.11, 7.28, 37.86], [6.27, 7.29, 37.86], [5.32, 4.72, 37.92], [0.84, 4.72, 37.93], [7.69, 5.29, 36.83], [7.69, 8.5, 35.5], [0.02, 3.48, 35.66], [6.14, 3.48, 35.66], [0.75, 6.02, 35.6], [5.41, 6.02, 35.6], [7.69, 1.69, 34.46], [7.69, 4.9, 33.29], [4.61, 4.9, 33.29], [1.54, 4.9, 33.29], [5.38, 7.41, 33.29], [0.77, 7.41, 33.29], [7.69, 8.1, 32.12], [7.69, 1.24, 30.95], [0.0, 6.27, 30.95], [6.15, 6.27, 30.95], [5.38, 3.76, 30.95], [0.77, 3.76, 30.95], [7.69, 4.33, 29.86], [7.69, 8.05, 28.91], [0.03, 2.57, 28.49], [6.12, 2.57, 28.49], [0.55, 5.14, 28.56], [5.61, 5.14, 28.56], [7.69, 0.76, 27.28], [7.69, 3.64, 26.13], [4.59, 3.86, 26.33], [1.57, 3.85, 26.33], [4.97, 6.53, 26.4], [1.18, 6.53, 26.4], [7.69, 6.46, 26.55]], "largest_force_eV_per_A": 0.022}, "notes_on_the_results": {"warnings": ["Alone, the slab of SiC has states deep in its gap, as a face that isn't fully reconstructed does. Its bare levels, the dipole and the work may therefore be far from a real surface's, and so may the line-up where the crystals hardly bond.", "The joined cell has rearranged, moving an atom of Pd in SrPd₅ by 1.6 Å, and another search could end elsewhere.", "Alone, the slab of SrPd₅ has rearranged, moving an atom of Pd by 3.2 Å. Its bare levels are that slab's, and the work is measured against it."]}, "run_times": ["structure search with the learned potential PET-MAD and D3 (240 atoms): 659 s on 16 vCPUs (AMD EPYC).", "r²SCAN+rVV10 potentials and edges of a bulk crystal in our DFT code (8 atoms): 9 s on 16 vCPUs (AMD EPYC).", "HSE06 band edges of a bulk crystal in our DFT code (8 atoms): 6 s on 16 vCPUs (AMD EPYC).", "r²SCAN+rVV10 relaxation of a slab in our DFT code, 5 runs (72 to 240 atoms): 71 to 1,115 s each on 16 vCPUs (AMD EPYC, Intel Xeon).", "r²SCAN+rVV10 single point of a slab in our DFT code, 2 runs (240 atoms): 628 to 637 s each on 60 vCPUs (AMD EPYC, Intel Xeon).", "r²SCAN+rVV10 single point of a slab in our DFT code, 3 runs (72 to 168 atoms): 140 to 346 s each on 16 vCPUs (Intel Xeon)."]}